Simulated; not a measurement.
{"material": "Cmcm CaAg(001) on F-43m AlP(110)", "family": "metals on semiconductors and insulators", "design": {"substrate": "AlP", "film": "CaAg", "fit": 1}, "method": "One abrupt interface between two stoichiometric slabs in vacuum, at 0 K, with the film strained to the substrate. Indices are on the axes of each space group's standard setting. Each crystal was relaxed beforehand in r²SCAN+rVV10 in VASP. The learned potential PET-MAD ranked its faces and endings, and with D3 chose the arrangement, and but for magnetic metals and some other magnets set the film's thinning and inner displacements and each slab's far face, which DFT holds as they are. r²SCAN+rVV10 in our DFT code (PAW, 480 eV, dipole correction) relaxed up to 6 Å on each side of the interface, and the same atoms of each slab alone, for up to three pairs of endings. The values are those of the pair with the highest work of separation less the cost of its two cuts, which is the potential's less what the bare slabs gain in DFT. Band edges are those of the unstrained bulk crystals in HSE06, plus any spin–orbit shift from r²SCAN in VASP, lined up by the atoms' potentials in each slab's middle, and followed to the interface along any field there.", "check_against_measurements": {"summary": "The barriers were compared with published measurements on 249 pairs, whatever face was measured and with a pair's two barriers related by its measured gap, and were 0.45 eV off for electrons and 0.53 for holes (root mean square), with the largest misses on wide gaps. Their differences between two substrates under one metal beat predicting none, though for electrons only narrowly without the gaps of over 5 eV, but those between two metals on one substrate didn't: they were 0.44 eV off against 0.38, though 70% of those measured at 0.2 eV or more had the right sign. The works were compared with those of 62 pairs, mostly from liquid drops on ceramics or glass and then raised by 28% (the median by which the solid metals' calculated surface energies exceed their liquids' measured surface tensions), and were 0.76 J/m² too high on average, most of all on nitrides, SiC and diamond, and their differences were worse than predicting none (1.04 against 0.54 J/m²). The dipole is unchecked. Where two metals' barriers were calculated to differ by 0.65 eV or more, the measured difference was typically a third of that, so a ranking of metals is the calculation's, and may not hold in real contacts. The 25 electron barriers that were calculated at 0.6 eV or less, with 1.5 eV or more for holes, were 0.5 eV too low on average. About a fifth of the library was added after this comparison: most of its magnets, ordered alloys and semimetals, every crystal of over 24 atoms, and those with Pr, Nd or a noble gas. Eleven electron barriers with those metals, seven of them Cr's, were then 0.77 eV off, or 0.43 without Cr on BN, which was 2.2 eV too low. Three more were stopped unfinished.", "properties": {"electron barrier": {"bar": "missed, with an error in a change of substrate of 0.63 eV, against a bar of 0.40 and 1.31 for predicting no change", "least_change_taken_as_resolved": "0.65 eV"}, "hole barrier": {"bar": "missed, with an error in a change of substrate of 0.80 eV, against a bar of 0.40 and 1.71 for predicting no change", "least_change_taken_as_resolved": "0.8 eV"}}, "failed": {"a barrier's change between two metals on one substrate": "an error of 0.44 eV, against a bar of 0.40 and 0.38 for predicting no change", "work of separation": "an error in a change of 1.04 J/m², against a bar of 0.45 and 0.54 for predicting no change"}}, "known_limit": "Against measurements of liquid metals on crystals with a gap, this method's works of separation did worse than predicting no change. They are those of ideal, clean faces, and can be many times the measured ones, above all on diamond, SiC and nitrides. Our DFT code often warns that a k-mesh, which is shifted off Γ, lacks the crystal's symmetry. For 107 bulk crystals with that warning, the HSE06 gaps were within 0.1 eV of VASP's. Its effect on the slabs is untested.", "warnings": ["Nothing tests how far the two crystals would react in time, or whether this interface could be grown. Other faces, endings or oxygen contents can give very different values."], "substrate": {"formula": "AlP", "space_group": "F-43m", "lattice_lengths_A": [5.464, 5.464, 5.464], "face": "(110)", "cells_in_the_ending": 1, "outer_planes_before_relaxing": "AlP, AlP at 1.9 Å", "on_the_relaxed_bare_face": "each element's outermost atom lies at a depth of 0.0 Å for P and 0.6 Å for Al", "hse06_gap_eV": 2.27, "r2scan_rvv10_gap_without_spin_orbit_coupling_eV": 1.86, "spin_orbit_coupling_included": false, "bare_ionisation_energy_eV": 6.28, "bare_electron_affinity_eV": 4.02}, "film": {"formula": "CaAg", "space_group": "Cmcm", "lattice_lengths_A": [3.979, 11.276, 4.695], "face": "(001)", "cells_in_the_ending": 1, "outer_planes_before_relaxing": "CaAg, CaAg at 2.3 Å", "on_the_relaxed_bare_face": "each element's outermost atom lies at a depth of 0.0 Å for Ca and 0.1 Å for Ag", "note": "The lattice lengths are the unstrained crystal's, and the bare levels the strained film's.", "bare_work_function_eV": 3.26}, "fit": "2 cells of CaAg(001) on 2 of AlP(110), with [100] along [1-10], in 42.2 Å² and 60 atoms; the film is strained by −2.9% and −3.1% in the plane and +2.9% along its normal", "values": {"electron_barrier_eV": 0.75, "hole_barrier_eV": 1.52, "work_of_separation_J_per_m2": 1.66, "shortest_distance_across_A": 2.68, "interface_dipole_eV": -1.51}, "standard_errors": {}, "definitions": {"electron_barrier_eV": "The substrate's conduction edge less the Fermi level.", "hole_barrier_eV": "The Fermi level less the substrate's valence edge.", "work_of_separation_J_per_m2": "The energy to part the interface into two relaxed slabs, with the film still strained.", "shortest_distance_across_A": "The shortest distance between an atom of the substrate and one of the film.", "interface_dipole_eV": "How far joining raises the film's levels against the substrate's, from where a common vacuum level puts them."}, "search": ["the learned potential PET-MAD, with D3's dispersion, relaxed 32 placings, and has a work of separation of 1.60 J/m² for this one", "AlP ends, before relaxing and in one cell of its face, in AlP, AlP at 1.9 Å", "CaAg ends, before relaxing and in one cell of its face, in CaAg, CaAg at 2.3 Å"], "other_endings": [], "bonding": "shortest distance across 2.68 Å (Ag–P, the film's atom first); contacts within 1.17 times their covalent radii and 0.7 Å of both atoms' shortest: Ag–P 4.7 per nm² at 2.68 Å, Ag–Al 9.5 per nm² at 2.69–3.06 Å, Ca–P 9.5 per nm² at 2.85–2.99 Å, Ca–Al 4.7 per nm² at 3.18 Å", "structure": {"cell_A": [[3.863, 0.0, 0.0], [0.0, 10.927, 0.0], [0.0, 0.0, 43.2]], "symbols": "Al P Al P Al P Al P Al P Al P Al P Al P Al P Al P Al P Al P Al P Al P Al P Al P Al P Al P Al P Al P Ca Ag Ca Ag Ca Ag Ca Ag Ca Ag Ca Ag Ca Ag Ca Ag Ca Ag Ca Ag", "substrate_atoms": 40, "positions_from_the_learned_potential_A": [[1.93, 2.33, 7.61], [3.86, 1.22, 7.0], [3.86, 0.0, 9.02], [1.93, 4.1, 9.12], [1.93, 2.72, 11.06], [0.0, 1.34, 11.02], [0.0, 0.0, 12.96], [1.93, 4.1, 12.96], [1.93, 2.73, 14.89], [0.0, 1.37, 14.89], [0.0, 0.0, 16.83], [1.93, 4.1, 16.83], [1.93, 2.73, 18.76], [0.0, 1.37, 18.76], [0.01, 0.0, 20.68], [1.91, 4.11, 20.68], [1.92, 2.73, 22.58], [3.84, 1.37, 22.63], [3.68, 0.03, 24.58], [2.09, 4.01, 24.54], [1.93, 7.79, 7.61], [3.86, 6.69, 7.0], [3.86, 5.47, 9.02], [1.93, 9.56, 9.12], [1.93, 8.18, 11.06], [0.0, 6.81, 11.02], [0.0, 5.46, 12.96], [1.93, 9.56, 12.96], [1.93, 8.2, 14.89], [0.0, 6.83, 14.89], [0.0, 5.46, 16.83], [1.93, 9.56, 16.83], [1.93, 8.2, 18.76], [0.0, 6.83, 18.76], [3.85, 5.46, 20.68], [1.95, 9.57, 20.68], [1.93, 8.2, 22.58], [0.01, 6.84, 22.64], [0.18, 5.48, 24.57], [1.77, 9.48, 24.54], [0.96, 3.01, 36.2], [0.96, 10.88, 36.14], [2.89, 0.6, 33.85], [2.89, 3.67, 33.85], [0.96, 2.95, 31.48], [0.96, 10.8, 31.48], [3.15, 0.63, 29.09], [2.59, 3.72, 29.01], [0.27, 2.93, 26.46], [1.46, 0.14, 26.68], [2.89, 8.47, 36.2], [2.89, 5.41, 36.14], [0.96, 6.07, 33.85], [0.96, 9.13, 33.85], [2.89, 8.41, 31.48], [2.89, 5.34, 31.48], [0.69, 6.09, 29.09], [1.24, 9.18, 29.01], [3.6, 8.39, 26.44], [2.4, 5.6, 26.69]], "relaxed_positions_A": [[1.93, 2.33, 7.61], [3.86, 1.22, 7.0], [3.86, 0.0, 9.02], [1.93, 4.1, 9.12], [1.93, 2.72, 11.06], [0.0, 1.34, 11.02], [0.0, 0.0, 12.96], [1.93, 4.1, 12.96], [1.93, 2.73, 14.89], [0.0, 1.37, 14.89], [0.0, 0.0, 16.83], [1.93, 4.1, 16.83], [1.93, 2.73, 18.76], [0.0, 1.37, 18.76], [0.01, -0.0, 20.7], [1.91, 4.1, 20.69], [1.94, 2.73, 22.61], [3.85, 1.37, 22.64], [3.66, 0.06, 24.61], [2.11, 4.04, 24.56], [1.93, 7.79, 7.61], [3.86, 6.69, 7.0], [3.86, 5.47, 9.02], [1.93, 9.56, 9.12], [1.93, 8.18, 11.06], [0.0, 6.81, 11.02], [0.0, 5.46, 12.96], [1.93, 9.56, 12.96], [1.93, 8.2, 14.89], [0.0, 6.83, 14.89], [0.0, 5.46, 16.83], [1.93, 9.56, 16.83], [1.93, 8.2, 18.76], [0.0, 6.83, 18.76], [3.85, 5.46, 20.7], [1.95, 9.56, 20.69], [1.92, 8.2, 22.61], [0.01, 6.83, 22.64], [0.2, 5.53, 24.61], [1.75, 9.51, 24.56], [0.96, 2.98, 36.2], [0.96, 10.84, 36.15], [2.89, 0.57, 33.85], [2.89, 3.63, 33.86], [0.96, 2.92, 31.48], [0.96, 10.77, 31.48], [3.17, 0.64, 29.08], [2.6, 3.75, 29.02], [0.28, 2.94, 26.46], [1.45, 0.14, 26.72], [2.89, 8.44, 36.2], [2.89, 5.38, 36.15], [0.96, 6.04, 33.85], [0.96, 9.1, 33.86], [2.89, 8.38, 31.48], [2.89, 5.31, 31.48], [0.68, 6.1, 29.08], [1.25, 9.21, 29.02], [3.58, 8.4, 26.45], [2.4, 5.6, 26.72]], "largest_force_eV_per_A": 0.013}, "run_times": ["structure search with the learned potential PET-MAD and D3 (60 atoms): 95 s on 16 vCPUs (AMD EPYC).", "r²SCAN+rVV10 potentials and edges of a bulk crystal in our DFT code (2 atoms): 12 s on 16 vCPUs (AMD EPYC).", "HSE06 band edges of a bulk crystal in our DFT code (2 atoms): 4 s on 16 vCPUs (AMD EPYC).", "r²SCAN+rVV10 relaxation of a slab in our DFT code, 2 runs (40 to 60 atoms): 23 to 124 s each on 16 vCPUs (Intel Xeon).", "r²SCAN+rVV10 single point of a slab in our DFT code, 2 runs (40 to 60 atoms): 38 to 83 s each on 16 vCPUs (Intel Xeon).", "r²SCAN+rVV10 relaxation of a slab in our DFT code (20 atoms): 75 s on 16 vCPUs (Intel Xeon).", "r²SCAN+rVV10 single point of a slab in our DFT code (20 atoms): 74 s on 16 vCPUs (Intel Xeon)."]}